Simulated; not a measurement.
{"series": "Diffusion of Ag in place of Co, with one Co vacancy, along grain boundaries of CoSi2 (fluorite)", "what_changes": "the boundary", "about": "These values are gathered from the members' own records, and the series may have further members that aren't given here. A pair of members is compared in the methods that have both. The methods disagree on it if two put it in opposite orders, each by more than any stated margin, and it's otherwise too close to tell if one is within that margin. Signs are counted likewise. A percentage is null where the mean size is within the margin. Agreement between methods doesn't show that they're right.", "quantities": [{"quantity": "migration barrier in the easiest direction, in eV", "methods_and_checks": ["r²SCAN forms and saddles in the DFT code, from a learned potential's search, with the other methods as single points on those structures, scaled to their own lattices. They're at 0 K, with one defect in a small periodic cell. Each migration barrier counts from the lowest state in its own cell, so a boundary that binds the mover can have a higher one than the crystal and still carry more. A migration barrier leaves out the cost of forming the defect. Antisites weren't sought beside a guest, while one of the host's own defects stands for any small group that was found with that atom less or more. Too few measurements could be compared to pass or fail our migration barriers in conducting compounds. The mean error of r²SCAN was 1.56 eV for 3 loosely measured activation energies of guests in films of TiN (205% of their size, with all of ours too high). Such measurements disagree widely, and a film may have open gaps between its grains. "], "members": [{"member": "Σ11 (113)[1-10] symmetric tilt boundary", "note": "For Ag in place of Co, with one Co vacancy, at the boundary: its route along [1-10] passes a form with an atom on another element's site, and such routes weren't sought systematically. At the boundary a lone Co vacancy's lowest route passes through antisites in r²SCAN. Those weren't sought systematically beside the guest, so the guest's barrier may be too high, and its values don't compare with that vacancy's.", "r²SCAN": 3.26, "PBEsol": 3.05, "RPBE": 2.8}, {"member": "Σ5 (310)[001] symmetric tilt boundary", "note": "At the boundary its lowest form is Si on Co and an empty site of Co, which in r²SCAN is 1.44 eV under the lowest listed one with no antisite. For Ag in place of Co, with one Co vacancy, at the boundary: its lowest form has an atom on another element's site, and might come apart. Such forms weren't sought systematically, so other cells may have one that was missed. In r²SCAN, at the relaxations' settings, it lies 0.42 eV under the lowest relaxed form with none, from which its barriers would be that much lower. The relaxed hops of its routes don't pass that form, so its barriers assume equilibrium between the forms, and leaving it may take more. For Ag in place of Co, with one Co vacancy, at the boundary: its route along [001] passes a form with an atom on another element's site, and such routes weren't sought systematically. For Ag in place of Co, with one Co vacancy, at the boundary: its highest hop along [001] moves 3 atoms at once, by 6.4 Å in all, in a cell only 8.4 Å wide, so its barrier may depend on that width. At the boundary a lone Co vacancy's lowest form has antisites in r²SCAN. Those weren't sought systematically beside the guest, so the pair may be only metastable, and its values don't compare with that vacancy's.", "r²SCAN": 4.06, "PBEsol": 3.84, "RPBE": 3.51}], "agreement": {"margin": 0.05, "all methods": {"on_each_member's_sign": {"agree": 2, "disagree": 0}, "on_each_pair's_order": {"agree": 1, "disagree": 0}}, "PBEsol against r²SCAN": {"on_each_member's_sign": {"agree": 2, "disagree": 0}, "on_each_pair's_order": {"agree": 1, "disagree": 0}, "mean_difference": -0.215, "mean_absolute_difference_as_percent_of_the_mean_size": 5.9, "mean_absolute_difference_in_changes_between_members_as_percent_of_their_mean_size": 1.2}, "RPBE against r²SCAN": {"on_each_member's_sign": {"agree": 2, "disagree": 0}, "on_each_pair's_order": {"agree": 1, "disagree": 0}, "mean_difference": -0.505, "mean_absolute_difference_as_percent_of_the_mean_size": 13.8, "mean_absolute_difference_in_changes_between_members_as_percent_of_their_mean_size": 11.2}}}, {"quantity": "segregation energy of the lowest state, in eV (negative where it's bound)", "methods_and_checks": ["r²SCAN forms and saddles in the DFT code, from a learned potential's search, with the other methods as single points on those structures, scaled to their own lattices. They're at 0 K, with one defect in a small periodic cell. Each migration barrier counts from the lowest state in its own cell, so a boundary that binds the mover can have a higher one than the crystal and still carry more. A migration barrier leaves out the cost of forming the defect. Antisites weren't sought beside a guest, while one of the host's own defects stands for any small group that was found with that atom less or more. Too few measurements could be compared to pass or fail our migration barriers in conducting compounds. The mean error of r²SCAN was 1.56 eV for 3 loosely measured activation energies of guests in films of TiN (205% of their size, with all of ours too high). Such measurements disagree widely, and a film may have open gaps between its grains. "], "members": [{"member": "Σ11 (113)[1-10] symmetric tilt boundary", "note": "For Ag in place of Co, with one Co vacancy, at the boundary: its route along [1-10] passes a form with an atom on another element's site, and such routes weren't sought systematically. For Ag in place of Co, with one Co vacancy, in the perfect crystal: its route in any direction passes a form with an atom on another element's site, and such routes weren't sought systematically. At the boundary a lone Co vacancy's lowest route passes through antisites in r²SCAN. Those weren't sought systematically beside the guest, so the guest's barrier may be too high, and its values don't compare with that vacancy's.", "r²SCAN": -2.35, "PBEsol": -2.12, "RPBE": -2.12}, {"member": "Σ5 (310)[001] symmetric tilt boundary", "note": "At the boundary its lowest form is Si on Co and an empty site of Co, which in r²SCAN is 1.44 eV under the lowest listed one with no antisite. For Ag in place of Co, with one Co vacancy, at the boundary: its lowest form has an atom on another element's site, and might come apart. Such forms weren't sought systematically, so other cells may have one that was missed. In r²SCAN, at the relaxations' settings, it lies 0.42 eV under the lowest relaxed form with none, from which its barriers would be that much lower. The relaxed hops of its routes don't pass that form, so its barriers assume equilibrium between the forms, and leaving it may take more. For Ag in place of Co, with one Co vacancy, at the boundary: its route along [001] passes a form with an atom on another element's site, and such routes weren't sought systematically. For Ag in place of Co, with one Co vacancy, at the boundary: its highest hop along [001] moves 3 atoms at once, by 6.4 Å in all, in a cell only 8.4 Å wide, so its barrier may depend on that width. For Ag in place of Co, with one Co vacancy, in the perfect crystal: its route in any direction passes a form with an atom on another element's site, and such routes weren't sought systematically. At the boundary a lone Co vacancy's lowest form has antisites in r²SCAN. Those weren't sought systematically beside the guest, so the pair may be only metastable, and its values don't compare with that vacancy's.", "r²SCAN": -3.1, "PBEsol": -2.79, "RPBE": -2.71}], "agreement": {"margin": 0.05, "all methods": {"on_each_member's_sign": {"agree": 2, "disagree": 0}, "on_each_pair's_order": {"agree": 1, "disagree": 0}}, "PBEsol against r²SCAN": {"on_each_member's_sign": {"agree": 2, "disagree": 0}, "on_each_pair's_order": {"agree": 1, "disagree": 0}, "mean_difference": 0.27, "mean_absolute_difference_as_percent_of_the_mean_size": 9.9, "mean_absolute_difference_in_changes_between_members_as_percent_of_their_mean_size": 10.7}, "RPBE against r²SCAN": {"on_each_member's_sign": {"agree": 2, "disagree": 0}, "on_each_pair's_order": {"agree": 1, "disagree": 0}, "mean_difference": 0.31, "mean_absolute_difference_as_percent_of_the_mean_size": 11.4, "mean_absolute_difference_in_changes_between_members_as_percent_of_their_mean_size": 21.3}}}, {"quantity": "migration barrier in the easiest direction less the perfect crystal's, in eV", "methods_and_checks": ["r²SCAN forms and saddles in the DFT code, from a learned potential's search, with the other methods as single points on those structures, scaled to their own lattices. They're at 0 K, with one defect in a small periodic cell. Each migration barrier counts from the lowest state in its own cell, so a boundary that binds the mover can have a higher one than the crystal and still carry more. A migration barrier leaves out the cost of forming the defect. Antisites weren't sought beside a guest, while one of the host's own defects stands for any small group that was found with that atom less or more. Too few measurements could be compared to pass or fail our migration barriers in conducting compounds. The mean error of r²SCAN was 1.56 eV for 3 loosely measured activation energies of guests in films of TiN (205% of their size, with all of ours too high). Such measurements disagree widely, and a film may have open gaps between its grains. "], "members": [{"member": "Σ11 (113)[1-10] symmetric tilt boundary", "note": "For Ag in place of Co, with one Co vacancy, at the boundary: its route along [1-10] passes a form with an atom on another element's site, and such routes weren't sought systematically. For Ag in place of Co, with one Co vacancy, in the perfect crystal: its route in any direction passes a form with an atom on another element's site, and such routes weren't sought systematically. At the boundary a lone Co vacancy's lowest route passes through antisites in r²SCAN. Those weren't sought systematically beside the guest, so the guest's barrier may be too high, and its values don't compare with that vacancy's."}, {"member": "Σ5 (310)[001] symmetric tilt boundary", "note": "At the boundary its lowest form is Si on Co and an empty site of Co, which in r²SCAN is 1.44 eV under the lowest listed one with no antisite. For Ag in place of Co, with one Co vacancy, at the boundary: its lowest form has an atom on another element's site, and might come apart. Such forms weren't sought systematically, so other cells may have one that was missed. In r²SCAN, at the relaxations' settings, it lies 0.42 eV under the lowest relaxed form with none, from which its barriers would be that much lower. The relaxed hops of its routes don't pass that form, so its barriers assume equilibrium between the forms, and leaving it may take more. For Ag in place of Co, with one Co vacancy, at the boundary: its route along [001] passes a form with an atom on another element's site, and such routes weren't sought systematically. For Ag in place of Co, with one Co vacancy, at the boundary: its highest hop along [001] moves 3 atoms at once, by 6.4 Å in all, in a cell only 8.4 Å wide, so its barrier may depend on that width. For Ag in place of Co, with one Co vacancy, in the perfect crystal: its route in any direction passes a form with an atom on another element's site, and such routes weren't sought systematically. At the boundary a lone Co vacancy's lowest form has antisites in r²SCAN. Those weren't sought systematically beside the guest, so the pair may be only metastable, and its values don't compare with that vacancy's."}]}, {"quantity": "activation energy of that mover's dilute flux in the easiest direction less the perfect crystal's, in eV (with the segregation energy counted)", "methods_and_checks": ["r²SCAN forms and saddles in the DFT code, from a learned potential's search, with the other methods as single points on those structures, scaled to their own lattices. They're at 0 K, with one defect in a small periodic cell. Each migration barrier counts from the lowest state in its own cell, so a boundary that binds the mover can have a higher one than the crystal and still carry more. A migration barrier leaves out the cost of forming the defect. Antisites weren't sought beside a guest, while one of the host's own defects stands for any small group that was found with that atom less or more. Too few measurements could be compared to pass or fail our migration barriers in conducting compounds. The mean error of r²SCAN was 1.56 eV for 3 loosely measured activation energies of guests in films of TiN (205% of their size, with all of ours too high). Such measurements disagree widely, and a film may have open gaps between its grains. "], "members": [{"member": "Σ11 (113)[1-10] symmetric tilt boundary", "note": "For Ag in place of Co, with one Co vacancy, at the boundary: its route along [1-10] passes a form with an atom on another element's site, and such routes weren't sought systematically. For Ag in place of Co, with one Co vacancy, in the perfect crystal: its route in any direction passes a form with an atom on another element's site, and such routes weren't sought systematically. At the boundary a lone Co vacancy's lowest route passes through antisites in r²SCAN. Those weren't sought systematically beside the guest, so the guest's barrier may be too high, and its values don't compare with that vacancy's.", "r²SCAN": -1.72, "PBEsol": -1.53, "RPBE": -1.53}, {"member": "Σ5 (310)[001] symmetric tilt boundary", "note": "At the boundary its lowest form is Si on Co and an empty site of Co, which in r²SCAN is 1.44 eV under the lowest listed one with no antisite. For Ag in place of Co, with one Co vacancy, at the boundary: its lowest form has an atom on another element's site, and might come apart. Such forms weren't sought systematically, so other cells may have one that was missed. In r²SCAN, at the relaxations' settings, it lies 0.42 eV under the lowest relaxed form with none, from which its barriers would be that much lower. The relaxed hops of its routes don't pass that form, so its barriers assume equilibrium between the forms, and leaving it may take more. For Ag in place of Co, with one Co vacancy, at the boundary: its route along [001] passes a form with an atom on another element's site, and such routes weren't sought systematically. For Ag in place of Co, with one Co vacancy, at the boundary: its highest hop along [001] moves 3 atoms at once, by 6.4 Å in all, in a cell only 8.4 Å wide, so its barrier may depend on that width. For Ag in place of Co, with one Co vacancy, in the perfect crystal: its route in any direction passes a form with an atom on another element's site, and such routes weren't sought systematically. At the boundary a lone Co vacancy's lowest form has antisites in r²SCAN. Those weren't sought systematically beside the guest, so the pair may be only metastable, and its values don't compare with that vacancy's.", "r²SCAN": -1.67, "RPBE": -1.4}]}]}